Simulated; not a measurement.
{"reaction": "Ir(EtCp)(CO)2 + NH2 → Ir(cyclo[C(CH2CH2)CHCHCHCH])(CO)2 + NH3", "what": "Abstraction in the gas: NH2 takes H from C.", "abbreviations": {"EtCp": "ethylcyclopentadienyl, C7H9"}, "about": "One reaction of two uncharged molecules in the gas. The first is a precursor for atomic layer or chemical vapour deposition, a fragment of one or the product of its earlier exchanges, and the other a co-reactant, etchant, by-product or radical that it may meet. Such reactions run where doses overlap, and are only analogues of those on a surface. The reaction was listed by rule, so the same pair may react faster in another way, and its molecules may never have been made. Each is taken as a monomer, though some, such as BH3 and many of Al's, dimerise. Formulas show which atoms are joined, and no multiple bonds.", "method": {"program": "PySCF 2.15.1, in Gaussian basis sets with density fitting. Elements beyond Kr have scalar-relativistic core potentials, and lighter ones no relativity.", "search": "The learned potential OrbMol-v2 searched each molecule's shapes, conformers and spins. It sought the path from random guesses with the bonds half made, and by drawing the free molecules together, and followed each saddle down on both sides. Isomers of one complex are taken to interconvert freely.", "structures": "The lowest few forms of each molecule and the lowest path's saddles were relaxed in ωB97X-D3(BJ), in def2-TZVP with def2-SVP on C and H. So were that path's intermediates, and the reactants' complex and the deepest one where the potential binds them by over 34 kJ/mol, in one whole spin. That functional also gave the harmonic vibrations (by finite differences), the dipoles, the Mayer bond orders and the Hirshfeld charges, whose free atoms are spherical, spin-restricted Hartree–Fock ones.", "energies": "Single points on those structures in def2-TZVPD, with no counterpoise correction. ωB97M-V is the main method, and each molecule has the spin that is lowest in it. Open shells are unrestricted, and so is a singlet saddle, pair's complex or molecule with a partly filled d shell, where ωB97X-D3(BJ) finds that lower. Those states were tested for stability only in that functional, from which the others start. The d⁰ molecules of Cr, Ru and Os were tested too, unless a doubt says otherwise, but are taken as open shells only where all four functionals prefer that by 8 kJ/mol or more, since exact exchange favours it. Other singlet molecules are restricted and untested. r²SCAN has no exact exchange, and usually puts barriers too low. Spin–orbit coupling is left out, but for the levels of free O, OH and halogen atoms, which are from separate first-order PBE0 runs in our DFT code.", "thermal_terms": "Ideal gases at 1 bar, of rigid rotors with unscaled harmonic vibrations, each in one conformer. The entropy of modes under about 100 cm⁻¹ is damped by Grimme's formula. All the methods share these terms.", "rates": "Transition-state theory from the free reactants over each saddle, with Eckart's tunnelling. That is in series with their meeting, as hard spheres 5 Å across, and with the products' parting, by detailed balance with such a meeting (or for a single product, with its falling apart at kT/h). They're forward rates, in the limit of high pressure, with any complex in a steady state. An error of 10 kJ/mol changes one eightfold at 300 °C. The shared entropies' error can be tenfold too, and isn't in the spread."}, "known_errors": ["Against measurements on small molecules, ωB97M-V missed three of our five marks. Its reaction enthalpies are off by 7 kJ/mol on average (8%) in 27 cases with no transition metal, which passed, and by 20 (24%) in 14 with one, which missed. Its 16 rates of abstraction are off threefold on average, which passed. Its 12 other rates are off twentyfold, and their changes between like cases by 106%, which missed. The worst are its only two of transition metals: Ti(NMe2)4 with NH3 is ten million times too slow, for no known reason, and Fe(CO)4 with H2, which changes spin, 20,000 times too fast. Its 20 activation energies are off by 7 kJ/mol (42%), which missed. In that order CCSD(T), which lacks that Ti case, is off by 6%, 16%, elevenfold, eightfold and 21%. Four more cases have no calculated rate. Nearly all the rates are of silanes and germanes, and none is of Mo, W, Ru, Rh or Ir, nor of an exchange between centres, a silylation, an addition to an oxo or a transfer of O.", "In 47 random cases with a rate, most of them small, a separate search from other random starts gave one over ten times higher in 1 (2%), by 300,000 times, and over ten times lower in 2.", "DFT refines only the potential's lowest saddle for a stage, unless that fails. "], "molecules": {"Ir(EtCp)(CO)2": {"spin": "singlet", "reacting_bonds": ["C–H 1.10 Å, order 0.97"], "charges_e": ["Ir +0.04", "C -0.12"], "dipole_D": 3.84, "symmetry_number": 1}, "NH2": {"spin": "doublet", "dipole_D": 1.95, "symmetry_number": 2}, "Ir(cyclo[C(CH2CH2)CHCHCHCH])(CO)2": {"spin": "doublet", "charges_e": ["Ir +0.04"], "dipole_D": 3.8, "symmetry_number": 1}, "NH3": {"spin": "singlet", "reacting_bonds": ["N–H 1.01 Å, order 1.00"], "charges_e": ["N -0.33"], "dipole_D": 1.7, "symmetry_number": 3}}, "reaction_enthalpy_at_298_K_kJ_mol": {"ωB97M-V": -23.4, "PW6B95-D3(BJ)": -23.1, "PBE0-D3(BJ)": -25.3, "r²SCAN-D4": -27.2, "range": "4.1 kJ/mol, 17% of their mean size", "signs": "agree"}, "of_which_zero_point_kJ_mol": 0.2, "reaction_entropy_at_298_K_J_mol_K": 5.9, "ωB97M-V_reaction_free_energy_at_1_bar_kJ_mol": {"100 °C": -25.8, "200 °C": -26.7, "300 °C": -27.7, "400 °C": -28.8}, "paths": [{"whole_spin": "doublet", "tries": 224, "path": "The lowest found. A lower one may exist.", "stages": [{"saddle_between": "the reactants' complex and the products' complex, by descents on the potential, whose saddle is like this one", "imaginary_mode_cm-1": "1851i", "enthalpy_over_the_free_reactants_at_298_K_kJ_mol": {"ωB97M-V": 28.9, "PW6B95-D3(BJ)": 20.3, "PBE0-D3(BJ)": 12.7, "r²SCAN-D4": 7.5, "range": "21.4 kJ/mol, 123% of their mean size", "signs": "agree"}, "of_which_zero_point_kJ_mol": -1.6, "entropy_at_298_K_J_mol_K": -152.7, "parting": ["C–H 1.31 Å, order 0.57"], "forming": ["N–H 1.29 Å, order 0.52"], "charge_on_the_first_reactants_atoms_e": 0.06, "spin_on_them": 0.48, "structure_Å": "Ir 0.00 0.00 0.00; C -1.18 -3.42 0.41; H -1.71 -4.39 0.48; H -0.04 -3.72 -0.17; H -1.67 -2.73 -0.29; C -0.86 -2.80 1.75; H -0.34 -3.53 2.39; H -1.81 -2.56 2.27; C -0.03 -1.54 1.70; C -0.38 -0.28 2.24; H -1.32 -0.03 2.73; C 0.73 0.63 2.03; H 0.77 1.67 2.35; C 1.79 -0.10 1.41; H 2.77 0.29 1.15; C 1.29 -1.41 1.14; H 1.84 -2.22 0.65; C -0.96 1.46 -0.64; O -1.56 2.37 -1.02; C 0.01 -0.75 -1.70; O 0.03 -1.25 -2.73; N 1.02 -4.06 -0.81; H 0.84 -5.06 -0.92; H 0.79 -3.66 -1.73"}], "lowest_complexes_found": [{"what": "the reactants' complex", "enthalpy_over_the_free_reactants_at_298_K_kJ_mol": {"ωB97M-V": -15.3, "PW6B95-D3(BJ)": -14.9, "PBE0-D3(BJ)": -16.5, "r²SCAN-D4": -15.4, "range": "1.6 kJ/mol, 10% of their mean size", "signs": "agree"}, "entropy_at_298_K_J_mol_K": -116.5, "parting": ["C–H 1.10 Å, order 0.96"], "forming": ["N–H 3.25 Å, order 0.00"], "charge_on_the_first_reactants_atoms_e": 0.03, "spin_on_them": 0.01}]}], "rates": {"°C": [100, 200, 300, 400], "log10_rate_constant_cm3_per_molecule_and_s": {"ωB97M-V": [-17.4, -16.8, -16.3, -15.9], "PW6B95-D3(BJ)": [-16.3, -15.9, -15.5, -15.2], "PBE0-D3(BJ)": [-15.4, -15.1, -14.9, -14.6], "r²SCAN-D4": [-14.8, -14.6, -14.4, -14.3], "range": [2.6, 2.2, 1.9, 1.6]}, "ωB97M-V_log10_chance_per_collision": [-8.2, -7.6, -7.1, -6.8], "ωB97M-V_limited_at_300_°C_by": "a saddle", "ωB97M-V_tunnelling_factor_at_the_highest_saddle": [10.0, 4.1, 2.6, 2.0]}, "run_times": ["search over shapes, conformers and spins, with the learned potential OrbMol-v2, 4 runs (3 to 21 atoms): 9 to 194 s each on 4 vCPUs (AMD EPYC).", "ωB97X-D3(BJ) relaxations and vibrations, and single points in four functionals, in PySCF, 2 runs (20 to 21 atoms): 3,504 to 6,555 s each on 8 vCPUs (AMD EPYC).", "ωB97X-D3(BJ) relaxations and vibrations, and single points in four functionals, in PySCF, 2 runs (3 to 4 atoms): 12 to 16 s each on 4 vCPUs (AMD EPYC).", "search for a reaction's path, with the learned potential OrbMol-v2, 2 runs (24 atoms): 900 to 925 s each on 16 vCPUs (AMD EPYC).", "ωB97X-D3(BJ) saddle search and vibrations, and single points in four functionals, in PySCF (24 atoms): 3,498 s on 16 vCPUs (AMD EPYC).", "ωB97X-D3(BJ) relaxation of a complex, its vibrations, and single points in four functionals, in PySCF (24 atoms): 4,297 s on 16 vCPUs (AMD EPYC)."]}